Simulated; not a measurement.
{"material": "P-6m2 WC(10-10) on C2/c Y₂SiO₅(10-1)", "family": "metals on semiconductors and insulators", "design": {"substrate": "Y2SiO5", "film": "WC", "fit": 1}, "method": "One abrupt interface between two stoichiometric slabs in vacuum, at 0 K, with the film strained to the substrate. Indices are on the axes of each space group's standard setting. Each crystal was relaxed beforehand in r²SCAN+rVV10 in VASP. The learned potential PET-MAD ranked its faces and endings, and with D3 chose the arrangement, and but for magnetic metals and some other magnets set the film's thinning and inner displacements and each slab's far face, which DFT holds as they are. r²SCAN+rVV10 in our DFT code (PAW, 480 eV, dipole correction) relaxed up to 6 Å on each side of the interface, and the same atoms of each slab alone, for up to three pairs of endings. The values are those of the pair with the highest work of separation less the cost of its two cuts, which is the potential's less what the bare slabs gain in DFT. Band edges are those of the unstrained bulk crystals in HSE06, plus any spin–orbit shift from r²SCAN in VASP, lined up by the atoms' potentials in each slab's middle, and followed to the interface along any field there.", "check_against_measurements": {"summary": "The barriers were compared with published measurements on 249 pairs, whatever face was measured and with a pair's two barriers related by its measured gap, and were 0.45 eV off for electrons and 0.53 for holes (root mean square), with the largest misses on wide gaps. Their differences between two substrates under one metal beat predicting none, though for electrons only narrowly without the gaps of over 5 eV, but those between two metals on one substrate didn't: they were 0.44 eV off against 0.38, though 70% of those measured at 0.2 eV or more had the right sign. The works were compared with those of 62 pairs, mostly from liquid drops on ceramics or glass and then raised by 28% (the median by which the solid metals' calculated surface energies exceed their liquids' measured surface tensions), and were 0.76 J/m² too high on average, most of all on nitrides, SiC and diamond, and their differences were worse than predicting none (1.04 against 0.54 J/m²). The dipole is unchecked. Where two metals' barriers were calculated to differ by 0.65 eV or more, the measured difference was typically a third of that, so a ranking of metals is the calculation's, and may not hold in real contacts. The 25 electron barriers that were calculated at 0.6 eV or less, with 1.5 eV or more for holes, were 0.5 eV too low on average. About a fifth of the library was added after this comparison: most of its magnets, ordered alloys and semimetals, every crystal of over 24 atoms, and those with Pr, Nd or a noble gas. Eleven electron barriers with those metals, seven of them Cr's, were then 0.77 eV off, or 0.43 without Cr on BN, which was 2.2 eV too low. Three more were stopped unfinished.", "properties": {"electron barrier": {"bar": "missed, with an error in a change of substrate of 0.63 eV, against a bar of 0.40 and 1.31 for predicting no change", "least_change_taken_as_resolved": "0.65 eV"}, "hole barrier": {"bar": "missed, with an error in a change of substrate of 0.80 eV, against a bar of 0.40 and 1.71 for predicting no change", "least_change_taken_as_resolved": "0.8 eV"}}, "failed": {"a barrier's change between two metals on one substrate": "an error of 0.44 eV, against a bar of 0.40 and 0.38 for predicting no change", "work of separation": "an error in a change of 1.04 J/m², against a bar of 0.45 and 0.54 for predicting no change"}}, "known_limit": "Against measurements of liquid metals on crystals with a gap, this method's works of separation did worse than predicting no change. They are those of ideal, clean faces, and can be many times the measured ones, above all on diamond, SiC and nitrides. Our DFT code often warns that a k-mesh, which is shifted off Γ, lacks the crystal's symmetry. For 107 bulk crystals with that warning, the HSE06 gaps were within 0.1 eV of VASP's. Its effect on the slabs is untested.", "warnings": ["Only those faces of Y₂SiO₅ that have small cells were tried, so it may have one of lower energy.", "Nothing tests how far the two crystals would react in time, or whether this interface could be grown. Other faces, endings or oxygen contents can give very different values."], "substrate": {"formula": "Y2SiO5", "space_group": "C2/c", "lattice_lengths_A": [14.412, 6.704, 10.377], "face": "(10-1)", "cells_in_the_ending": 1, "outer_planes_before_relaxing": "O₂, Y₂O₂ at 0.4 Å, Si₂O₂ at 1.2 Å, Y₂O₂ at 1.8 Å", "on_the_relaxed_bare_face": "each element's outermost atom lies at a depth of 0.0 Å for O, 0.6 Å for Y and 1.1 Å for Si", "hse06_gap_eV": 6.56, "r2scan_rvv10_gap_without_spin_orbit_coupling_eV": 5.42, "spin_orbit_coupling_included": true, "bare_ionisation_energy_eV": 7.17, "bare_electron_affinity_eV": 0.61}, "film": {"formula": "WC", "space_group": "P-6m2", "lattice_lengths_A": [2.905, 2.905, 2.833], "face": "(10-10)", "cells_in_the_ending": 1, "outer_planes_before_relaxing": "C, W at 0.8 Å, C at 2.5 Å", "on_the_relaxed_bare_face": "each element's outermost atom lies at a depth of 0.0 Å for C and 0.6 Å for W", "note": "The lattice lengths are the unstrained crystal's, and the bare levels the strained film's.", "bare_work_function_eV": 5.46}, "fit": "10 cells of WC(10-10) on 1 of Y₂SiO₅(10-1), with [2-423] along [010], in 83.7 Å² and 228 atoms; the film is strained by +3.9% and −2.1% in the plane and −0.5% along its normal", "values": {"electron_barrier_eV": 3.3, "hole_barrier_eV": 3.26, "work_of_separation_J_per_m2": 0.94, "shortest_distance_across_A": 1.48, "interface_dipole_eV": 1.54}, "standard_errors": {"work_of_separation_J_per_m2": 0.08, "electron_barrier_eV": 0.04, "hole_barrier_eV": 0.04, "interface_dipole_eV": 0.55, "shortest_distance_across_A": 0.37}, "definitions": {"electron_barrier_eV": "The substrate's conduction edge less the Fermi level.", "hole_barrier_eV": "The Fermi level less the substrate's valence edge.", "work_of_separation_J_per_m2": "The energy to part the interface into two relaxed slabs, with the film still strained.", "shortest_distance_across_A": "The shortest distance between an atom of the substrate and one of the film.", "interface_dipole_eV": "How far joining raises the film's levels against the substrate's, from where a common vacuum level puts them.", "standard_errors": "Rough allowances for tied endings, a field in a slab, charge in r²SCAN's bands or a semimetal's gap on the k-mesh. They aren't statistical, and leave out the method's own error."}, "search": ["the learned potential PET-MAD, with D3's dispersion, relaxed 32 placings of 2 pairs of endings, and has a work of separation of 0.75 J/m² for this one", "Y₂SiO₅ ends, before relaxing and in one cell of its face, in O₂, Y₂O₂ at 0.4 Å, Si₂O₂ at 1.2 Å, Y₂O₂ at 1.8 Å", "WC ends, before relaxing and in one cell of its face, in C, W at 0.8 Å, C at 2.5 Å"], "other_endings": ["in the same DFT with Y₂SiO₅ ending in O₄, Y₂ at 0.4 Å, Si₂O₂ at 1.0 Å, Y₂O₂ at 1.7 Å, which ranks 0.03 J/m² behind: electron barrier 3.38 eV, hole barrier 3.18 eV, dipole +0.45 eV and work of separation 0.78 J/m², with a bare ionisation energy of 8.19 eV for Y₂SiO₅ and W–O nearest across (its joined cell's furthest atom, of O, moved 0.78 Å)", "another pair of endings ties with the first, in this ranking or in the potential's alone, so its values could have come first"], "bonding": "shortest distance across 1.48 Å (C–O, the film's atom first); contacts within 1.17 times their covalent radii and 0.7 Å of both atoms' shortest: C–O 1.2 per nm² at 1.48 Å, W–O 3.6 per nm² at 2.29–2.40 Å, C–Y 4.8 per nm² at 2.41–2.96 Å, W–Y 1.2 per nm² at 3.15 Å", "structure": {"cell_A": [[6.704, 0.0, 0.0], [0.0, 12.488, 0.0], [0.0, 0.0, 46.08]], "symbols": "O O O O Y Y Si Si O O Y Y O O O O O O O O Y Y O O Si Si Y Y O O O O O O O O Y Y Si Si O O Y Y O O O O O O O O Y Y O O Si Si Y Y O O O O O O O O Y Y Si Si O O Y Y O O O O O O O O Y Y O O Si Si Y Y O O O O O O O O Y Y Si Si O O Y Y O O O O O O O O Y Y O O Si Si Y Y O O O O W C W C W C W C W C W C W C W C W C W C W C W C W C W C W C W C W C W C W C W C W C W C W C W C W C W C W C W C W C W C W C W C W C W C W C W C W C W C W C W C W C W C W C W C W C W C W C W C W C W C", "substrate_atoms": 128, "positions_from_the_learned_potential_A": [[6.11, 12.44, 7.01], [3.95, 6.2, 7.01], [1.37, 5.32, 7.45], [1.98, 11.56, 7.44], [4.15, 11.78, 7.59], [5.9, 5.54, 7.59], [2.78, 5.9, 8.07], [0.57, 12.14, 8.08], [6.0, 3.56, 8.2], [4.06, 9.8, 8.2], [1.89, 9.42, 8.71], [1.46, 3.18, 8.71], [3.22, 4.62, 9.01], [0.14, 10.86, 9.02], [2.46, 7.21, 9.02], [0.9, 0.96, 9.01], [4.38, 12.09, 9.73], [5.68, 5.85, 9.73], [3.31, 2.07, 9.85], [0.04, 8.31, 9.85], [5.1, 9.9, 10.13], [4.96, 3.65, 10.13], [0.61, 3.32, 10.64], [2.74, 9.56, 10.64], [3.93, 0.82, 10.68], [6.12, 7.07, 10.68], [2.55, 7.39, 11.31], [0.8, 1.15, 11.3], [5.23, 1.47, 11.44], [4.82, 7.71, 11.44], [0.48, 6.57, 11.8], [2.87, 0.33, 11.8], [2.92, 5.27, 12.04], [0.43, 11.52, 12.04], [4.77, 10.41, 12.44], [5.29, 4.16, 12.44], [0.85, 4.43, 12.52], [2.5, 10.67, 12.52], [6.09, 11.03, 13.19], [3.96, 4.79, 13.19], [2.7, 8.52, 13.26], [0.65, 2.27, 13.26], [5.06, 1.94, 13.74], [4.99, 8.19, 13.74], [0.01, 9.72, 13.93], [3.34, 3.47, 13.93], [5.72, 12.25, 14.18], [4.33, 6.0, 14.18], [0.98, 4.72, 14.77], [2.37, 10.96, 14.77], [6.7, 7.25, 15.02], [3.36, 1.0, 15.02], [1.64, 2.53, 15.21], [1.71, 8.78, 15.21], [4.0, 8.45, 15.69], [6.06, 2.2, 15.69], [0.61, 5.93, 15.76], [2.74, 12.18, 15.76], [5.86, 0.05, 16.43], [4.2, 6.29, 16.43], [1.94, 6.56, 16.5], [1.41, 0.31, 16.5], [3.79, 11.69, 16.91], [6.27, 5.44, 16.91], [6.27, 10.4, 17.11], [3.79, 4.16, 17.11], [1.41, 3.05, 17.51], [1.94, 9.29, 17.51], [4.2, 9.55, 17.58], [5.86, 3.31, 17.58], [2.74, 3.67, 18.25], [0.61, 9.91, 18.25], [6.06, 1.16, 18.32], [4.0, 7.4, 18.32], [1.71, 7.07, 18.8], [1.64, 0.82, 18.8], [3.36, 2.36, 19.0], [6.7, 8.6, 19.0], [2.37, 4.89, 19.25], [0.98, 11.13, 19.25], [4.33, 9.84, 19.83], [5.72, 3.6, 19.83], [3.34, 12.37, 20.08], [0.01, 6.13, 20.08], [4.99, 7.66, 20.28], [5.06, 1.41, 20.28], [0.65, 1.08, 20.76], [2.7, 7.33, 20.76], [3.96, 11.06, 20.83], [6.09, 4.81, 20.83], [2.51, 5.18, 21.51], [0.82, 11.43, 21.52], [5.28, 11.68, 21.58], [4.77, 5.42, 21.59], [0.47, 4.3, 21.92], [2.89, 10.57, 21.94], [2.88, 3.0, 22.31], [0.47, 9.19, 22.2], [4.83, 8.05, 22.56], [5.22, 1.82, 22.6], [0.81, 2.2, 22.65], [2.55, 8.47, 22.64], [6.05, 8.83, 23.3], [4.02, 2.59, 23.39], [2.61, 6.37, 23.39], [0.77, 0.11, 23.43], [5.08, 12.29, 24.01], [4.99, 6.05, 23.93], [6.54, 7.85, 24.51], [3.52, 1.58, 24.57], [5.51, 10.14, 24.03], [4.59, 3.88, 24.16], [0.8, 2.5, 24.94], [2.42, 8.8, 24.93], [0.17, 5.16, 24.79], [3.26, 11.38, 24.99], [1.56, 0.32, 25.54], [1.84, 6.6, 25.44], [3.87, 5.91, 25.74], [6.25, 12.02, 25.8], [0.49, 3.88, 25.7], [3.0, 10.03, 25.86], [6.34, 9.89, 26.11], [3.79, 3.81, 26.25], [1.73, 4.44, 26.58], [1.73, 10.56, 26.76], [4.25, 9.52, 26.74], [6.03, 3.63, 26.85], [3.03, 0.63, 39.07], [5.04, 1.25, 38.36], [4.38, 0.01, 36.66], [3.7, 1.88, 35.81], [3.04, 0.63, 34.15], [5.05, 1.25, 33.31], [4.38, 0.0, 31.65], [3.69, 1.87, 30.87], [3.04, 0.66, 29.14], [5.07, 1.28, 28.6], [4.37, 3.13, 39.07], [6.38, 3.75, 38.36], [5.72, 2.5, 36.66], [5.05, 4.37, 35.81], [4.38, 3.13, 34.15], [6.39, 3.75, 33.31], [5.73, 2.5, 31.66], [5.06, 4.38, 30.85], [4.35, 3.12, 29.22], [6.32, 3.71, 28.28], [0.35, 1.88, 39.07], [2.36, 2.5, 38.36], [1.7, 1.25, 36.66], [1.02, 3.13, 35.81], [0.35, 1.88, 34.15], [2.37, 2.5, 33.31], [1.7, 1.26, 31.64], [1.04, 3.14, 30.78], [0.36, 1.85, 29.13], [2.43, 2.48, 28.4], [3.03, 6.87, 39.07], [5.04, 7.5, 38.36], [4.38, 6.25, 36.66], [3.7, 8.12, 35.81], [3.04, 6.87, 34.15], [5.05, 7.5, 33.31], [4.38, 6.25, 31.65], [3.72, 8.12, 30.83], [3.05, 6.85, 29.14], [5.06, 7.45, 28.59], [5.72, 5.62, 39.07], [1.02, 6.25, 38.36], [0.35, 5.0, 36.66], [6.39, 6.87, 35.81], [5.72, 5.62, 34.15], [1.03, 6.25, 33.31], [0.37, 4.99, 31.63], [6.4, 6.87, 30.85], [5.74, 5.64, 29.14], [1.01, 6.28, 28.49], [1.69, 4.38, 39.07], [3.7, 5.0, 38.36], [3.04, 3.75, 36.66], [2.36, 5.62, 35.81], [1.7, 4.38, 34.15], [3.71, 5.0, 33.31], [3.03, 3.75, 31.65], [2.36, 5.61, 30.81], [1.74, 4.38, 29.0], [3.76, 4.98, 28.52], [4.37, 9.37, 39.07], [6.38, 9.99, 38.36], [5.72, 8.75, 36.66], [5.05, 10.62, 35.81], [4.38, 9.37, 34.15], [6.39, 9.99, 33.31], [5.72, 8.75, 31.64], [5.04, 10.61, 30.82], [4.38, 9.37, 29.02], [6.38, 9.99, 28.52], [0.35, 8.12, 39.07], [2.36, 8.75, 38.36], [1.7, 7.5, 36.66], [1.02, 9.37, 35.81], [0.35, 8.12, 34.15], [2.37, 8.74, 33.31], [1.7, 7.5, 31.64], [1.03, 9.38, 30.83], [0.35, 8.12, 29.15], [2.35, 8.69, 28.62], [5.72, 11.87, 39.07], [1.02, 0.0, 38.36], [0.35, 11.24, 36.66], [6.39, 0.63, 35.81], [5.72, 11.87, 34.15], [1.03, 0.0, 33.31], [0.36, 11.24, 31.64], [6.4, 0.63, 30.85], [5.73, 11.87, 29.14], [1.02, 0.07, 28.48], [1.69, 10.62, 39.07], [3.7, 11.24, 38.36], [3.04, 10.0, 36.66], [2.36, 11.87, 35.81], [1.7, 10.62, 34.15], [3.71, 11.24, 33.31], [3.04, 9.99, 31.62], [2.35, 11.86, 30.81], [1.68, 10.64, 29.02], [3.74, 11.32, 28.62]], "relaxed_positions_A": [[6.11, 12.44, 7.01], [3.95, 6.2, 7.01], [1.37, 5.32, 7.45], [1.98, 11.56, 7.44], [4.15, 11.78, 7.59], [5.9, 5.54, 7.59], [2.78, 5.9, 8.07], [0.57, 12.14, 8.08], [6.0, 3.56, 8.2], [4.06, 9.8, 8.2], [1.89, 9.42, 8.71], [1.46, 3.18, 8.71], [3.22, 4.62, 9.01], [0.14, 10.86, 9.02], [2.46, 7.21, 9.02], [0.9, 0.96, 9.01], [4.38, 12.09, 9.73], [5.68, 5.85, 9.73], [3.31, 2.07, 9.85], [0.04, 8.31, 9.85], [5.1, 9.9, 10.13], [4.96, 3.65, 10.13], [0.61, 3.32, 10.64], [2.74, 9.56, 10.64], [3.93, 0.82, 10.68], [6.12, 7.07, 10.68], [2.55, 7.39, 11.31], [0.8, 1.15, 11.3], [5.23, 1.47, 11.44], [4.82, 7.71, 11.44], [0.48, 6.57, 11.8], [2.87, 0.33, 11.8], [2.92, 5.27, 12.04], [0.43, 11.52, 12.04], [4.77, 10.41, 12.44], [5.29, 4.16, 12.44], [0.85, 4.43, 12.52], [2.5, 10.67, 12.52], [6.09, 11.03, 13.19], [3.96, 4.79, 13.19], [2.7, 8.52, 13.26], [0.65, 2.27, 13.26], [5.06, 1.94, 13.74], [4.99, 8.19, 13.74], [0.01, 9.72, 13.93], [3.34, 3.47, 13.93], [5.72, 12.25, 14.18], [4.33, 6.0, 14.18], [0.98, 4.72, 14.77], [2.37, 10.96, 14.77], [6.7, 7.25, 15.02], [3.36, 1.0, 15.02], [1.64, 2.53, 15.21], [1.71, 8.78, 15.21], [4.0, 8.45, 15.69], [6.06, 2.2, 15.69], [0.61, 5.93, 15.76], [2.74, 12.18, 15.76], [5.86, 0.05, 16.43], [4.2, 6.29, 16.43], [1.94, 6.56, 16.5], [1.41, 0.31, 16.5], [3.79, 11.69, 16.91], [6.27, 5.44, 16.91], [6.27, 10.4, 17.11], [3.79, 4.16, 17.11], [1.41, 3.05, 17.51], [1.94, 9.29, 17.51], [4.2, 9.55, 17.58], [5.86, 3.31, 17.58], [2.74, 3.67, 18.25], [0.61, 9.91, 18.25], [6.06, 1.16, 18.32], [4.0, 7.4, 18.32], [1.71, 7.07, 18.8], [1.64, 0.82, 18.8], [3.36, 2.36, 19.0], [6.7, 8.6, 19.0], [2.37, 4.89, 19.25], [0.98, 11.13, 19.25], [4.33, 9.84, 19.83], [5.72, 3.6, 19.83], [3.34, 12.37, 20.08], [0.01, 6.13, 20.08], [4.99, 7.66, 20.28], [5.06, 1.41, 20.28], [0.65, 1.08, 20.76], [2.7, 7.33, 20.76], [3.96, 11.06, 20.83], [6.09, 4.81, 20.83], [2.51, 5.19, 21.52], [0.82, 11.44, 21.53], [5.28, 11.69, 21.57], [4.77, 5.43, 21.58], [0.47, 4.3, 21.93], [2.88, 10.56, 21.93], [2.88, 3.0, 22.3], [0.45, 9.18, 22.14], [4.8, 8.05, 22.55], [5.22, 1.81, 22.6], [0.81, 2.2, 22.67], [2.53, 8.47, 22.63], [6.04, 8.84, 23.26], [4.02, 2.6, 23.37], [2.61, 6.37, 23.39], [0.77, 0.11, 23.43], [5.08, 12.29, 24.0], [4.99, 6.06, 23.93], [6.56, 7.85, 24.46], [3.5, 1.63, 24.58], [5.53, 10.16, 23.99], [4.6, 3.89, 24.13], [0.78, 2.51, 24.97], [2.42, 8.81, 24.91], [0.17, 5.18, 24.82], [3.26, 11.39, 24.96], [1.55, 0.31, 25.56], [1.85, 6.62, 25.44], [3.86, 5.9, 25.74], [6.24, 12.01, 25.79], [0.48, 3.89, 25.73], [3.01, 10.04, 25.83], [6.38, 9.88, 26.07], [3.77, 3.79, 26.19], [1.73, 4.44, 26.62], [1.75, 10.57, 26.74], [4.29, 9.52, 26.69], [6.0, 3.66, 26.88], [3.06, 0.62, 39.08], [5.06, 1.24, 38.38], [4.4, -0.01, 36.68], [3.73, 1.86, 35.82], [3.06, 0.62, 34.16], [5.07, 1.24, 33.33], [4.4, -0.01, 31.66], [3.73, 1.86, 30.86], [3.06, 0.62, 29.16], [5.1, 1.27, 28.58], [4.4, 3.11, 39.08], [6.41, 3.74, 38.38], [5.74, 2.49, 36.68], [5.07, 4.36, 35.82], [4.4, 3.11, 34.16], [6.41, 3.74, 33.33], [5.74, 2.49, 31.67], [5.09, 4.36, 30.85], [4.38, 3.1, 29.21], [6.34, 3.7, 28.32], [0.37, 1.87, 39.08], [2.38, 2.49, 38.38], [1.72, 1.24, 36.68], [1.04, 3.11, 35.82], [0.38, 1.87, 34.16], [2.39, 2.49, 33.33], [1.71, 1.24, 31.65], [1.05, 3.13, 30.78], [0.38, 1.83, 29.14], [2.45, 2.47, 28.4], [3.06, 6.86, 39.08], [5.06, 7.48, 38.38], [4.4, 6.24, 36.68], [3.73, 8.11, 35.82], [3.06, 6.86, 34.16], [5.07, 7.48, 33.33], [4.4, 6.24, 31.66], [3.73, 8.12, 30.81], [3.07, 6.86, 29.14], [5.07, 7.45, 28.57], [5.74, 5.61, 39.08], [1.04, 6.24, 38.38], [0.38, 4.99, 36.68], [6.41, 6.86, 35.82], [5.74, 5.61, 34.16], [1.05, 6.23, 33.33], [0.39, 4.98, 31.65], [6.41, 6.85, 30.85], [5.75, 5.62, 29.16], [1.0, 6.26, 28.5], [1.71, 4.36, 39.08], [3.72, 4.99, 38.38], [3.06, 3.74, 36.68], [2.38, 5.61, 35.82], [1.72, 4.36, 34.16], [3.73, 4.99, 33.33], [3.05, 3.74, 31.65], [2.38, 5.61, 30.8], [1.73, 4.36, 29.01], [3.77, 4.95, 28.51], [4.4, 9.36, 39.08], [6.41, 9.98, 38.38], [5.74, 8.73, 36.68], [5.07, 10.6, 35.82], [4.4, 9.36, 34.16], [6.41, 9.98, 33.33], [5.74, 8.74, 31.65], [5.06, 10.6, 30.81], [4.38, 9.36, 29.04], [6.4, 9.98, 28.48], [0.37, 8.11, 39.08], [2.38, 8.73, 38.38], [1.72, 7.49, 36.68], [1.04, 9.36, 35.82], [0.38, 8.11, 34.16], [2.39, 8.73, 33.33], [1.72, 7.48, 31.65], [1.05, 9.37, 30.81], [0.36, 8.11, 29.16], [2.36, 8.66, 28.54], [5.74, 11.86, 39.08], [1.04, -0.01, 38.38], [0.38, 11.23, 36.68], [6.41, 0.61, 35.82], [5.74, 11.86, 34.16], [1.05, -0.01, 33.33], [0.38, 11.23, 31.65], [6.41, 0.61, 30.84], [5.75, 11.85, 29.15], [1.06, 0.07, 28.46], [1.71, 10.61, 39.08], [3.72, 11.23, 38.38], [3.06, 9.98, 36.68], [2.38, 11.85, 35.82], [1.72, 10.61, 34.16], [3.73, 11.23, 33.33], [3.06, 9.98, 31.64], [2.37, 11.84, 30.81], [1.71, 10.61, 29.03], [3.75, 11.3, 28.57]], "largest_force_eV_per_A": 0.038}, "run_times": ["structure search with the learned potential PET-MAD and D3 (228 atoms): 705 s on 16 vCPUs (AMD EPYC).", "r²SCAN+rVV10 potentials and edges of a bulk crystal in our DFT code (32 atoms): 22 s on 16 vCPUs (Intel Xeon).", "HSE06 band edges of a bulk crystal in our DFT code (32 atoms): 7 s on 60 vCPUs (AMD EPYC).", "r²SCAN+rVV10 relaxation of a slab in our DFT code, 5 runs (100 to 228 atoms): 142 to 1,163 s each on 16 vCPUs (AMD EPYC, Intel Xeon).", "r²SCAN+rVV10 single point of a slab in our DFT code, 2 runs (228 atoms): 755 to 781 s each on 60 vCPUs (Intel Xeon).", "r²SCAN+rVV10 single point of a slab in our DFT code, 3 runs (100 to 128 atoms): 178 to 316 s each on 16 vCPUs (AMD EPYC, Intel Xeon)."]}